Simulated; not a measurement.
{"formula": "K6O(SO4)2", "space_group": "Fm-3m", "property": "effective masses", "method": {"name": "r²SCAN without spin–orbit coupling or phonons, as the bare bands' conductivity masses, averaged over each edge's carriers at 300 K", "program": "The DFT code and BoltzTraP2 26.3.1", "known_error": "We have no test on bands as narrow as its holes', whose masses depend strongly on the functional, and whose real carriers often hop as small polarons, while in our tests the electrons' masses of 12 semiconductors were 8% off HSE06's."}, "notes": ["The distance to the next band is the least at one k-point, among the states within 0.1 eV of the edge.", "Values are capped at 50 mₑ. A heavier mass is only rough, and the interpolation's noise can make it far too light.", "The remaining notes are on the crystal's structure and ground state.", "The gap in r²SCAN is typically 20 to 30% too narrow, by our tests."], "values": {"electron_mass_mₑ": 0.58, "electron_density_of_states_mass_mₑ": 0.56, "effective_density_of_conduction_states_at_300_K_per_cm3": 1.1e+19, "conduction_bottom_at": "Γ", "distance_to_the_next_conduction_band_eV": 1.28, "hole_mass_mₑ": "over 50", "hole_density_of_states_mass_mₑ": "over 50", "valence_top_at": "L", "distance_to_the_next_valence_band_eV": 0.0}, "structure": {"cell": {"a": 10.749}, "sites": [["K", "24e", 0.2386, 0, 0], ["S", "8c", 0.25, 0.25, 0.25], ["O", "4a", 0, 0, 0], ["O", "32f", 0.3298, 0.3298, 0.3298]], "relaxed_in": "r²SCAN", "starting_structure": "a guess, made by putting other elements into another crystal's structure, and relaxing or resizing it with learned potentials"}, "ground_state": {"method": "r²SCAN", "program": "dft", "energy_above_hull_meV_per_atom": 22, "magnetic_order": "none"}, "notes_on_the_results": {"notes": ["Holes, whose edge lies at L: 98 mₑ in all directions. Their density-of-states mass, with all bands and valleys, is 54 mₑ. Two bands meet at the edge, to within 5 meV."]}, "run_times": {"this_property": ["r²SCAN single point with band energies, 3 runs (17 atoms, 3×3×3 k-mesh): from 4 s (bands at 1 k-point) to 18 s (bands at 24 k-points) on 4 vCPUs, summing to 28 s.", "r²SCAN single point with band energies, 3 runs (17 atoms, 3×3×3 k-mesh): from 8 s (bands at 60 k-points) to 11 s (bands at 320 k-points) on 16 vCPUs (AMD EPYC), summing to 28 s.", "BoltzTraP2, band interpolation and Boltzmann transport (17 atoms, 4 bands, 60 irreducible k-points): 3 s on 4 vCPUs (Intel Xeon).", "Together these used 9.5 vCPU-minutes."]}}